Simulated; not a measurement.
{"formula": "LiY3GeS7", "space_group": "P6_3", "property": "Bader charges", "method": {"name": "r²SCAN, with Bader's analysis of the density", "program": "our DFT code", "known_error": "In our tests on over 100 crystals, our DFT code's and VASP's mean charges of an element differed by 0.01 e in the median, and by about 0.3 e at most, in perchlorates, where our DFT code's match a calculation with all the electrons."}, "notes": ["Sites are numbered by element in the order of the structure's list, and are given only where an element's atoms differ by 0.05 e or more.", "A Bader charge is not an oxidation state: in a salt it's usually smaller, and in an alloy it also counts how the atoms share the space.", "Our own script averages the atoms' charges, and gives any maximum of the density on a bond between two like atoms of a non-metal or metalloid to those atoms.", "The remaining notes are on the crystal's structure and ground state.", "The gap in r²SCAN is typically 20 to 30% too narrow, by our tests."], "structure": {"cell": {"a": 9.752, "c": 5.941}, "sites": [["Li", "2a", 0, 0, 0], ["Y", "6c", 0.1429, 0.3605, 0.203], ["Ge", "2b", "1/3", "2/3", 0.627], ["S", "2b", "1/3", "2/3", -0.0025], ["S", "6c", 0.1021, 0.2485, 0.7716], ["S", "6c", 0.0966, 0.5734, 0.4691]], "relaxed_in": "r²SCAN", "starting_structure": "a guess, made by putting other elements into another crystal's structure, and relaxing or resizing it with learned potentials"}, "values": {"mean_charges_e": {"Li": 0.88, "Y": 2.05, "Ge": 1.45, "S": -1.21}, "charges_of_unlike_sites_e": {"S1": -1.08, "S2": -1.41, "S3": -1.06}, "mean_basin_volumes_Å3": {"Li": 3.3, "Y": 14.6, "Ge": 11.8, "S": 26.5}}, "ground_state": {"method": "r²SCAN", "program": "our DFT code", "energy_above_hull_meV_per_atom": 0, "magnetic_order": "none"}, "run_times": {"this_property": ["Our DFT code, r²SCAN single point with Bader charges (24 atoms, 112 k-points): 20 s on 16 vCPUs (Intel Xeon)."]}}